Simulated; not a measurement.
{"formula": "Mg6Si2N", "space_group": "Fm-3m", "property": "plasma frequency and Fermi velocity", "method": {"name": "r²SCAN", "program": "The DFT code and BoltzTraP2 26.3.1", "known_error": "In our tests on 28 metals, its plasma frequencies missed the measured ones by 13% in the median and were mostly too high, most of all in the magnets Fe and FeSn, at 1.7 and 2.6 times the measured."}, "notes": ["BoltzTraP2 interpolated the bands from 328 irreducible k-points. The sums over the Fermi surface are at 300 K, without spin–orbit coupling. The plasma frequency is Drude's, unscreened. All electrons are taken to have one mean free path λ, which isn't calculated. Correlations that make electrons heavier are left out."], "values": {"plasma_frequency_eV": 3.37, "rms_fermi_velocity_1e5_m_per_s": 4.41, "resistivity_times_mean_free_path_1e-16_ohm_m2": 20.8}, "structure": {"cell": {"a": 8.46}, "sites": [["Mg", "24e", 0.2465, 0, 0], ["Si", "8c", 0.25, 0.25, 0.25], ["N", "4a", 0, 0, 0]], "relaxed_in": "r²SCAN", "starting_structure": "a guess, made by putting other elements into a known structure and scaling its cell"}, "ground_state": {"method": "r²SCAN", "program": "dft", "energy_above_hull_meV_per_atom": 128, "magnetic_order": "none"}, "run_times": {"this_property": ["r²SCAN single point with band energies, 3 runs (9 atoms, 7×7×7 k-mesh): from 5 s (bands at 29 k-points) to 11 s (bands at 145 k-points) on 4 vCPUs (AMD EPYC), summing to 21 s.", "r²SCAN single point with band energies, 4 runs (9 atoms, 7×7×7 k-mesh): from 6 s (bands at 328 k-points) to 8 s (bands at 320 k-points) on 16 vCPUs (AMD EPYC), summing to 28 s.", "BoltzTraP2, band interpolation and Boltzmann transport, 4 runs (9 atoms, 3 bands): from 3 s (56 irreducible k-points) to 5 s (328 irreducible k-points) on 4 vCPUs (AMD EPYC), summing to 16 s.", "Together these used 9.9 vCPU-minutes."]}}